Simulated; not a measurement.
{"material": "Pm-3m SrZrO₃(110) on F-43m AlAs(110)", "family": "junctions of semiconductors and insulators", "design": {"substrate": "AlAs", "film": "SrZrO3 Pm-3m", "fit": 1}, "method": "One abrupt interface between two stoichiometric slabs in vacuum, at 0 K, with the film strained to the substrate. Indices are on the axes of each space group's standard setting. Each crystal was relaxed beforehand in r²SCAN+rVV10 in VASP. The learned potential PET-MAD ranked its faces and endings, and with D3 chose the arrangement, and but for magnetic metals and some other magnets set the film's thinning and inner displacements and each slab's far face, which DFT holds as they are. r²SCAN+rVV10 in our DFT code (PAW, 480 eV, dipole correction) relaxed up to 6 Å on each side of the interface, and the same atoms of each slab alone, for up to three pairs of endings. The values are those of the pair with the highest work of separation less the cost of its two cuts, which is the potential's less what the bare slabs gain in DFT. Band edges are those of the unstrained bulk crystals in HSE06, plus any spin–orbit shift from r²SCAN in VASP, lined up by the atoms' potentials in each slab's middle, and followed to the interface along any field there.", "check_against_measurements": {"summary": "The valence offsets were compared with published measurements on 103 pairs, whatever face was measured, and the conduction offsets on 40, many of them derived from measured gaps. They were 0.91 and 0.93 eV off (root mean square). Half of the valence offsets were within 0.38 eV, but 19 missed by over 1 eV, and the worst by 3.9 eV. Sorted afterwards, those with a face that is said to be made neutral by a partly filled plane, or with a warning of a field, did no better than predicting no change, and those with a gap of over 6 eV were about 1.2 eV off. The work and the dipole are unchecked. About a fifth of the library was added after this comparison: most of its magnets, ordered alloys and semimetals, every crystal of over 24 atoms, and those with Pr, Nd or a noble gas.", "properties": {"valence offset": {"bar": "missed, with a mean error in a change of 0.92 eV, against a bar of 0.35 and 1.76 for predicting no change", "least_change_taken_as_resolved": "0.95 eV"}, "conduction offset": {"bar": "missed, with a mean error in a change of 0.70 eV, against a bar of 0.35 and 1.42 for predicting no change", "least_change_taken_as_resolved": "0.95 eV"}}}, "known_limit": "Our DFT code often warns that a k-mesh, which is shifted off Γ, lacks the crystal's symmetry. For 107 bulk crystals with that warning, the HSE06 gaps were within 0.1 eV of VASP's. Its effect on the slabs is untested.", "warnings": ["Nothing tests how far the two crystals would react in time, or whether this interface could be grown. Other faces, endings or oxygen contents can give very different values."], "caution": "Some of these results are doubtful; see the notes after them.", "substrate": {"formula": "AlAs", "space_group": "F-43m", "lattice_lengths_A": [5.667, 5.667, 5.667], "face": "(110)", "cells_in_the_ending": 1, "outer_planes_before_relaxing": "AlAs, AlAs at 2.0 Å", "on_the_relaxed_bare_face": "each element's outermost atom lies at a depth of 0.0 Å for As and 0.7 Å for Al", "hse06_gap_eV": 1.98, "r2scan_rvv10_gap_without_spin_orbit_coupling_eV": 1.76, "spin_orbit_coupling_included": true, "bare_ionisation_energy_eV": 5.74, "bare_electron_affinity_eV": 3.77}, "film": {"formula": "SrZrO3", "space_group": "Pm-3m", "lattice_lengths_A": [4.14, 4.14, 4.14], "face": "(110)", "cells_in_the_ending": 1, "outer_planes_before_relaxing": "O, SrZrO at 1.5 Å, O₂ at 2.9 Å (the cut goes through a plane of O₂, and leaves it partly filled, with O)", "on_the_relaxed_bare_face": "each element's outermost atom lies at a depth of 0.0 Å for O, 0.9 Å for Zr and 0.9 Å for Sr", "note": "The lattice lengths are the unstrained crystal's, and the bare levels the strained film's.", "hse06_gap_eV": 4.85, "r2scan_rvv10_gap_without_spin_orbit_coupling_eV": 3.9, "spin_orbit_coupling_included": true, "bare_ionisation_energy_eV": 7.31, "bare_electron_affinity_eV": 2.46}, "fit": "1 cell of SrZrO₃(110) on 1 of AlAs(110), with [001] along [1-10], in 22.7 Å² and 53 atoms; the film is strained by −3.2% and −3.2% in the plane and +2.4% along its normal", "values": {"valence_offset_eV": -2.92, "conduction_offset_eV": -0.05, "work_of_separation_J_per_m2": 1.97, "shortest_distance_across_A": 1.77, "interface_dipole_eV": -1.35, "alignment": "between types I and II, as the two conduction edges are nearly level"}, "standard_errors": {}, "definitions": {"valence_offset_eV": "The film's valence edge less the substrate's.", "conduction_offset_eV": "The film's conduction edge less the substrate's.", "work_of_separation_J_per_m2": "The energy to part the interface into two relaxed slabs, with the film still strained.", "shortest_distance_across_A": "The shortest distance between an atom of the substrate and one of the film.", "interface_dipole_eV": "How far joining raises the film's levels against the substrate's, from where a common vacuum level puts them."}, "search": ["the learned potential PET-MAD, with D3's dispersion, relaxed 32 placings, and has a work of separation of 1.95 J/m² for this one", "AlAs ends, before relaxing and in one cell of its face, in AlAs, AlAs at 2.0 Å", "SrZrO₃ ends, before relaxing and in one cell of its face, in O, SrZrO at 1.5 Å, O₂ at 2.9 Å (the cut goes through a plane of O₂, and leaves it partly filled, with O)"], "other_endings": [], "bonding": "shortest distance across 1.77 Å (O–Al, the film's atom first); contacts within 1.17 times their covalent radii and 0.7 Å of both atoms' shortest: O–Al 4.4 per nm² at 1.77 Å, Sr–As 4.4 per nm² at 3.08 Å, Zr–As 4.4 per nm² at 3.44 Å", "structure": {"cell_A": [[4.007, 0.0, 0.0], [0.0, 5.667, 0.0], [0.0, 0.0, 51.2]], "symbols": "Al As Al As Al As Al As Al As Al As Al As Al As Al As O Sr Zr O O O Sr Zr O O O Sr Zr O O O Sr Zr O O O Sr Zr O O O Sr Zr O O O Sr Zr O O", "substrate_atoms": 18, "positions_from_the_learned_potential_A": [[4.0, 5.24, 7.5], [2.0, 4.08, 6.82], [2.0, 2.85, 8.94], [4.01, 1.43, 9.06], [0.0, 5.65, 11.06], [2.0, 4.22, 11.02], [2.0, 2.83, 13.04], [0.0, 1.42, 13.04], [0.0, 0.0, 15.05], [2.0, 4.25, 15.05], [2.0, 2.83, 17.05], [0.0, 1.42, 17.05], [0.0, 5.66, 19.04], [2.0, 4.24, 19.06], [2.01, 2.83, 21.07], [0.0, 1.42, 21.02], [0.0, 5.63, 22.97], [2.01, 4.12, 23.14], [4.0, 0.7, 44.38], [2.0, 5.33, 43.45], [4.0, 2.41, 43.49], [2.0, 2.89, 43.82], [4.0, 4.23, 42.19], [4.01, 1.53, 41.71], [2.0, 2.52, 40.32], [4.0, 5.41, 40.55], [2.0, 5.52, 40.49], [4.0, 1.19, 38.99], [4.0, 4.03, 38.99], [2.0, 5.45, 37.5], [4.0, 2.61, 37.5], [2.0, 2.61, 37.5], [4.0, 4.03, 36.0], [4.0, 1.19, 36.0], [2.0, 2.61, 34.5], [4.0, 5.45, 34.5], [2.0, 5.45, 34.5], [4.0, 1.19, 33.0], [4.0, 4.03, 33.0], [2.0, 5.45, 31.5], [4.0, 2.61, 31.5], [2.0, 2.61, 31.5], [4.0, 4.03, 30.0], [4.0, 1.19, 30.0], [2.0, 2.64, 28.56], [4.0, 5.49, 28.5], [2.0, 5.27, 28.46], [4.0, 1.5, 27.28], [4.0, 4.4, 26.67], [2.0, 0.0, 25.79], [4.0, 2.68, 25.55], [2.0, 2.53, 25.99], [4.0, 0.95, 24.43]], "relaxed_positions_A": [[4.0, 5.24, 7.5], [2.0, 4.08, 6.82], [2.0, 2.85, 8.94], [4.01, 1.43, 9.06], [0.0, 5.65, 11.06], [2.0, 4.22, 11.02], [2.0, 2.83, 13.04], [0.0, 1.42, 13.04], [0.0, 0.0, 15.05], [2.0, 4.25, 15.05], [2.0, 2.83, 17.05], [0.0, 1.42, 17.05], [-0.0, 5.66, 19.04], [2.0, 4.24, 19.06], [2.0, 2.83, 21.08], [-0.0, 1.42, 21.03], [-0.0, 5.64, 22.99], [2.0, 4.13, 23.16], [4.0, 0.7, 44.4], [2.0, 5.34, 43.47], [4.01, 2.42, 43.51], [2.0, 2.89, 43.84], [4.0, 4.23, 42.21], [4.01, 1.53, 41.73], [2.0, 2.53, 40.34], [4.0, 5.42, 40.57], [2.0, 5.52, 40.51], [4.0, 1.2, 39.01], [4.0, 4.03, 39.01], [2.0, 5.45, 37.51], [4.0, 2.61, 37.51], [2.0, 2.61, 37.51], [4.0, 4.03, 36.01], [4.0, 1.2, 36.01], [2.0, 2.61, 34.52], [4.0, 5.45, 34.52], [2.0, 5.45, 34.52], [4.0, 1.2, 33.02], [4.0, 4.03, 33.02], [2.0, 5.45, 31.52], [4.0, 2.61, 31.52], [2.0, 2.61, 31.52], [4.0, 4.03, 30.02], [4.0, 1.2, 30.02], [2.0, 2.64, 28.57], [4.0, 5.49, 28.51], [2.0, 5.27, 28.48], [4.0, 1.51, 27.31], [4.0, 4.42, 26.68], [2.0, 0.03, 25.81], [4.0, 2.69, 25.56], [2.0, 2.55, 26.02], [4.0, 0.96, 24.45]], "largest_force_eV_per_A": 0.062}, "notes_on_the_results": {"warnings": ["In the slab of SrZrO₃, the elements' potentials have shifted from the bulk's by amounts that differ by 0.38 eV, and their mean places its edges.", "SrZrO₃'s bare levels, and so the dipole, are those of its partly filled plane, and may be far from a real surface's. So may the line-up, where the crystals hardly bond."]}, "run_times": ["structure search with the learned potential PET-MAD and D3 (53 atoms): 133 s on 16 vCPUs (AMD EPYC).", "r²SCAN+rVV10 potentials and edges of a bulk crystal in our DFT code, 2 runs (2 to 5 atoms): 4 s each on 16 vCPUs (AMD EPYC).", "HSE06 band edges of a bulk crystal in our DFT code, 2 runs (2 to 5 atoms): 6 to 7 s each on 16 vCPUs (AMD EPYC).", "r²SCAN+rVV10 relaxation of a slab in our DFT code, 3 runs (18 to 53 atoms): 17 to 87 s each on 16 vCPUs (AMD EPYC).", "r²SCAN+rVV10 single point of a slab in our DFT code, 3 runs (18 to 53 atoms): 8 to 44 s each on 16 vCPUs (AMD EPYC)."]}